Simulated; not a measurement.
{"series": "Ordered monolayers: R = 12,12,12-trifluorododecyl; bare AlN(10-10); 4.32 molecules per nm²", "what_changes": "the head", "about": "These values are gathered from the members' own records, and the series may have further members that aren't given here. A pair of members is compared in the methods that have both. The methods disagree on it if two put it in opposite orders, each by more than any stated margin, and it's otherwise too close to tell if one is within that margin. Signs are counted likewise. A percentage is null where the mean size is within the margin. Agreement between methods doesn't show that they're right.", "quantities": [{"quantity": "the energy of the equation, per molecule, in eV", "methods_and_checks": ["Plane-wave PAW DFT in VASP 6.6.1, at 0 K with no vibrations. rev-vdW-DF2 relaxed the structures, and r²SCAN+rVV10, optB88-vdW and BEEF-vdW are single points on those. These calculations missed our marks against measured monolayers, as their changes of work function are off by 69 to 87%, mostly too negative, and their energies are unchecked. A second, harder search of 55 random layers found a packing over 0.1 eV lower for 3 of them, by up to 0.3 eV (16%). It moved their changes of work function, which depend strongly on the packing, by about 0.14 eV (12%) on average, and by up to 1.6 eV."], "members": [{"member": "R–COOH → RCOO* + H*", "rev-vdW-DF2": -4.87, "r²SCAN+rVV10": -5.15, "optB88-vdW": -5.46, "BEEF-vdW": -4.57}, {"member": "R–PO(OH)₂ → RPO₃H* + H*", "note": "Protons moved as it relaxed. In each cell the molecules have given 4 to the face, where by the equation they give 2. The values are of the relaxed structure. The molecules have pulled 1 Al a cell out of the face, so they may go on to etch it.", "rev-vdW-DF2": -6.51, "r²SCAN+rVV10": -6.97, "optB88-vdW": -7.18, "BEEF-vdW": -6.03}, {"member": "R–SH → RS* + H*", "rev-vdW-DF2": -3.91, "r²SCAN+rVV10": -4.12, "optB88-vdW": -4.4, "BEEF-vdW": -3.48}], "agreement": {"margin": 0.1, "all methods": {"on_each_member's_sign": {"agree": 3, "disagree": 0}, "on_each_pair's_order": {"agree": 3, "disagree": 0}}, "r²SCAN+rVV10 against rev-vdW-DF2": {"on_each_member's_sign": {"agree": 3, "disagree": 0}, "on_each_pair's_order": {"agree": 3, "disagree": 0}, "mean_difference": -0.317, "mean_absolute_difference_as_percent_of_the_mean_size": 6.2, "mean_absolute_difference_in_changes_between_members_as_percent_of_their_mean_size": 9.6}, "optB88-vdW against rev-vdW-DF2": {"on_each_member's_sign": {"agree": 3, "disagree": 0}, "on_each_pair's_order": {"agree": 3, "disagree": 0}, "mean_difference": -0.583, "mean_absolute_difference_as_percent_of_the_mean_size": 11.4, "mean_absolute_difference_in_changes_between_members_as_percent_of_their_mean_size": 6.9}, "BEEF-vdW against rev-vdW-DF2": {"on_each_member's_sign": {"agree": 3, "disagree": 0}, "on_each_pair's_order": {"agree": 3, "disagree": 0}, "mean_difference": 0.403, "mean_absolute_difference_as_percent_of_the_mean_size": 7.9, "mean_absolute_difference_in_changes_between_members_as_percent_of_their_mean_size": 6.9}}}, {"quantity": "the change of work function, in eV", "methods_and_checks": ["Plane-wave PAW DFT in VASP 6.6.1, at 0 K with no vibrations. rev-vdW-DF2 relaxed the structures, and r²SCAN+rVV10, optB88-vdW and BEEF-vdW are single points on those. These calculations missed our marks against measured monolayers, as their changes of work function are off by 69 to 87%, mostly too negative, and their energies are unchecked. A second, harder search of 55 random layers found a packing over 0.1 eV lower for 3 of them, by up to 0.3 eV (16%). It moved their changes of work function, which depend strongly on the packing, by about 0.14 eV (12%) on average, and by up to 1.6 eV."], "members": [{"member": "R–COOH → RCOO* + H*", "rev-vdW-DF2": 0.35, "r²SCAN+rVV10": 0.38, "optB88-vdW": 0.36, "BEEF-vdW": 0.49}, {"member": "R–PO(OH)₂ → RPO₃H* + H*", "note": "Protons moved as it relaxed. In each cell the molecules have given 4 to the face, where by the equation they give 2. The values are of the relaxed structure. The molecules have pulled 1 Al a cell out of the face, so they may go on to etch it.", "rev-vdW-DF2": 0.58, "r²SCAN+rVV10": 0.68, "optB88-vdW": 0.6, "BEEF-vdW": 0.77}, {"member": "R–SH → RS* + H*", "rev-vdW-DF2": 1.39, "r²SCAN+rVV10": 1.46, "optB88-vdW": 1.41, "BEEF-vdW": 1.53}], "agreement": {"margin": 0.3, "all methods": {"on_each_member's_sign": {"agree": 3, "disagree": 0}, "on_each_pair's_order": {"agree": 2, "disagree": 0, "too_close_to_tell": 1}}, "r²SCAN+rVV10 against rev-vdW-DF2": {"on_each_member's_sign": {"agree": 3, "disagree": 0}, "on_each_pair's_order": {"agree": 2, "disagree": 0, "too_close_to_tell": 1}, "mean_difference": 0.0667, "mean_absolute_difference_as_percent_of_the_mean_size": 8.6, "mean_absolute_difference_in_changes_between_members_as_percent_of_their_mean_size": 6.7}, "optB88-vdW against rev-vdW-DF2": {"on_each_member's_sign": {"agree": 3, "disagree": 0}, "on_each_pair's_order": {"agree": 2, "disagree": 0, "too_close_to_tell": 1}, "mean_difference": 0.0167, "mean_absolute_difference_as_percent_of_the_mean_size": 2.2, "mean_absolute_difference_in_changes_between_members_as_percent_of_their_mean_size": 1.0}, "BEEF-vdW against rev-vdW-DF2": {"on_each_member's_sign": {"agree": 3, "disagree": 0}, "on_each_pair's_order": {"agree": 2, "disagree": 0, "too_close_to_tell": 1}, "mean_difference": 0.157, "mean_absolute_difference_as_percent_of_the_mean_size": 20.3, "mean_absolute_difference_in_changes_between_members_as_percent_of_their_mean_size": 4.8}}}]}